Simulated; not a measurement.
{"series": "Local modes of F_i–H_i in monoclinic ZrO₂, by charge", "what_changes": "the charge", "about": "These values are gathered from the members' own records, and the series may have further members that aren't given here. A pair of members is compared in the methods that have both. The methods disagree on it if two put it in opposite orders, each by more than any stated margin, and it's otherwise too close to tell if one is within that margin. Signs are counted likewise. A percentage is null where the mean size is within the margin. Agreement between methods doesn't show that they're right.", "quantities": [{"quantity": "the harmonic wavenumber of the highest local vibrational mode of the defect's light atoms and their neighbours, in cm⁻¹", "methods_and_checks": ["Plane-wave PAW DFT in VASP, by finite displacements, in cells of 64 to 224 sites. Each method relaxes the defect itself, on one fixed lattice. A mode counts as local only outside the host's phonon bands, so a defect with none may still vibrate faster than one whose mode lies in a gap between them. Another method's value is for the mode that is highest in r²SCAN, though it may not be that method's own highest. It's r²SCAN's value times their ratio, which may be from a smaller cell or fewer k-points. A small v is a vacancy. For modes of H, r²SCAN passed a check against 43 measured lines, mostly stretches, in Si, Ge, III–V and II–VI compounds and oxides. Taking the anharmonic fundamental where one is given, it was 3.3% off on average and 12% at worst, and its changes between defects in one host were 15% off, with the right sign in all 61 that were over 3%. Ten of those stretches have only a harmonic value, which was 5% too high on average. With the same anharmonic shifts, HSE06 was about 4% off (mostly too high), PBEsol 6% (mostly too low) and RPBE 3%."], "members": [{"member": "0", "note": "In r²SCAN it lies 347% above the host's phonon bands. The light atom with the largest share is H (94%), which is nearest to O at 0.97 Å and Zr at 2.43 Å. Its form may be metastable in r²SCAN.", "r²SCAN": 3603.0, "HSE06": 3670.0, "PBEsol": 3360.0, "RPBE": 3529.0}, {"member": "+1", "note": "In r²SCAN it lies 344% above the host's phonon bands. The light atom with the largest share is H (94%), which is nearest to O at 0.97 Å and Zr at 2.42 Å.", "r²SCAN": 3581.0, "HSE06": 3640.0, "PBEsol": 3346.0, "RPBE": 3521.0}], "agreement": {"margin": 10.0, "all methods": {"on_each_member's_sign": {"agree": 2, "disagree": 0}, "on_each_pair's_order": {"agree": 0, "disagree": 0, "too_close_to_tell": 1}}, "HSE06 against r²SCAN": {"on_each_member's_sign": {"agree": 2, "disagree": 0}, "on_each_pair's_order": {"agree": 1, "disagree": 0}, "mean_difference": 63.0, "mean_absolute_difference_as_percent_of_the_mean_size": 1.8, "mean_absolute_difference_in_changes_between_members_as_percent_of_their_mean_size": 36.4}, "PBEsol against r²SCAN": {"on_each_member's_sign": {"agree": 2, "disagree": 0}, "on_each_pair's_order": {"agree": 1, "disagree": 0}, "mean_difference": -239.0, "mean_absolute_difference_as_percent_of_the_mean_size": 6.7, "mean_absolute_difference_in_changes_between_members_as_percent_of_their_mean_size": 36.4}, "RPBE against r²SCAN": {"on_each_member's_sign": {"agree": 2, "disagree": 0}, "on_each_pair's_order": {"agree": 0, "disagree": 0, "too_close_to_tell": 1}, "mean_difference": -67.0, "mean_absolute_difference_as_percent_of_the_mean_size": 1.9, "mean_absolute_difference_in_changes_between_members_as_percent_of_their_mean_size": 63.6}}}]}